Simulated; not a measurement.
{"material": "Pa-3 MgSe₂(100) on P-3m1 Er₂O₂Se(0001)", "family": "junctions of semiconductors and insulators", "design": {"substrate": "Er2O2Se", "film": "MgSe2", "fit": 1}, "method": "One abrupt interface between two stoichiometric slabs in vacuum, at 0 K, with the film strained to the substrate. Indices are on the axes of each space group's standard setting. Each crystal was relaxed beforehand in r²SCAN+rVV10 in VASP. The learned potential PET-MAD ranked its faces and endings, and with D3 chose the arrangement, and but for magnetic metals and some other magnets set the film's thinning and inner displacements and each slab's far face, which DFT holds as they are. r²SCAN+rVV10 in our DFT code (PAW, 480 eV, dipole correction) relaxed up to 6 Å on each side of the interface, and the same atoms of each slab alone, for up to three pairs of endings. The values are those of the pair with the highest work of separation less the cost of its two cuts, which is the potential's less what the bare slabs gain in DFT. Band edges are those of the unstrained bulk crystals in HSE06, plus any spin–orbit shift from r²SCAN in VASP, lined up by the atoms' potentials in each slab's middle, and followed to the interface along any field there.", "check_against_measurements": {"summary": "The valence offsets were compared with published measurements on 103 pairs, whatever face was measured, and the conduction offsets on 40, many of them derived from measured gaps. They were 0.91 and 0.93 eV off (root mean square). Half of the valence offsets were within 0.38 eV, but 19 missed by over 1 eV, and the worst by 3.9 eV. Sorted afterwards, those with a face that is said to be made neutral by a partly filled plane, or with a warning of a field, did no better than predicting no change, and those with a gap of over 6 eV were about 1.2 eV off. The work and the dipole are unchecked. About a fifth of the library was added after this comparison: most of its magnets, ordered alloys and semimetals, every crystal of over 24 atoms, and those with Pr, Nd or a noble gas.", "properties": {"valence offset": {"bar": "missed, with a mean error in a change of 0.92 eV, against a bar of 0.35 and 1.76 for predicting no change", "least_change_taken_as_resolved": "0.95 eV"}, "conduction offset": {"bar": "missed, with a mean error in a change of 0.70 eV, against a bar of 0.35 and 1.42 for predicting no change", "least_change_taken_as_resolved": "0.95 eV"}}}, "known_limit": "Where our DFT code holds a lanthanide's 4f shell in the core, it uses pslibrary's PAW files with an added f projector. That projector was set by agreement with VASP, so a repeat in VASP isn't wholly independent.", "warnings": ["The 4f electrons of Er are held in the core, as for a trivalent atom, by pslibrary's PAW files with an added f projector that was set by agreement with VASP.", "Nothing tests how far the two crystals would react in time, or whether this interface could be grown. Other faces, endings or oxygen contents can give very different values."], "substrate": {"formula": "Er2O2Se", "space_group": "P-3m1", "lattice_lengths_A": [3.767, 3.767, 6.712], "face": "(0001)", "cells_in_the_ending": 1, "outer_planes_before_relaxing": "O, Er at 0.6 Å, Se at 2.5 Å", "on_the_relaxed_bare_face": "each element's outermost atom lies at a depth of 0.0 Å for O, 0.6 Å for Er and 2.5 Å for Se", "hse06_gap_eV": 2.97, "r2scan_rvv10_gap_without_spin_orbit_coupling_eV": 2.5, "spin_orbit_coupling_included": true, "bare_ionisation_energy_eV": 4.83, "bare_electron_affinity_eV": 1.86}, "film": {"formula": "MgSe2", "space_group": "Pa-3", "lattice_lengths_A": [6.441, 6.441, 6.441], "face": "(100)", "cells_in_the_ending": 1, "outer_planes_before_relaxing": "Se₂, Mg₂ at 0.7 Å, Se₂ at 1.4 Å", "on_the_relaxed_bare_face": "each element's outermost atom lies at a depth of 0.0 Å for Se and 0.9 Å for Mg", "note": "The lattice lengths are the unstrained crystal's, and the bare levels the strained film's.", "hse06_gap_eV": 2.67, "r2scan_rvv10_gap_without_spin_orbit_coupling_eV": 2.09, "spin_orbit_coupling_included": true, "bare_ionisation_energy_eV": 5.95, "bare_electron_affinity_eV": 3.28}, "fit": "3 cells of MgSe₂(100) on 10 of Er₂O₂Se(0001), with [010] along [1-100], in 122.9 Å² and 258 atoms; the film is strained by +1.3% and −2.5% in the plane and +0.5% along its normal", "values": {"valence_offset_eV": -0.98, "conduction_offset_eV": -1.28, "work_of_separation_J_per_m2": 0.42, "shortest_distance_across_A": 2.53, "interface_dipole_eV": 0.14, "alignment": "staggered (type II), with the lower conduction edge in MgSe₂ and the higher valence edge in Er₂O₂Se"}, "standard_errors": {}, "definitions": {"valence_offset_eV": "The film's valence edge less the substrate's.", "conduction_offset_eV": "The film's conduction edge less the substrate's.", "work_of_separation_J_per_m2": "The energy to part the interface into two relaxed slabs, with the film still strained.", "shortest_distance_across_A": "The shortest distance between an atom of the substrate and one of the film.", "interface_dipole_eV": "How far joining raises the film's levels against the substrate's, from where a common vacuum level puts them."}, "search": ["the learned potential PET-MAD, with D3's dispersion, relaxed 32 placings, and has a work of separation of 0.49 J/m² for this one", "Er₂O₂Se ends, before relaxing and in one cell of its face, in O, Er at 0.6 Å, Se at 2.5 Å", "MgSe₂ ends, before relaxing and in one cell of its face, in Se₂, Mg₂ at 0.7 Å, Se₂ at 1.4 Å", "the potential has no spin, and was given Y in place of Er"], "other_endings": [], "bonding": "shortest distance across 2.53 Å (Se–O, the film's atom first); contacts within 1.17 times their covalent radii and 0.7 Å of both atoms' shortest: Se–Er 4.1 per nm² at 2.98–3.19 Å", "structure": {"cell_A": [[0.0, 6.525, 0.0], [-18.836, 0.0, 0.0], [0.0, 0.0, 53.76]], "symbols": "O Er Se Er O O Er Se Er O O Er Se Er O O Er Se Er O O Er Se Er O O Er Se Er O O Er Se Er O O Er Se Er O O Er Se Er O O Er Se Er O O Er Se Er O O Er Se Er O O Er Se Er O O Er Se Er O O Er Se Er O O Er Se Er O O Er Se Er O O Er Se Er O O Er Se Er O O Er Se Er O O Er Se Er O O Er Se Er O O Er Se Er O O Er Se Er O O Er Se Er O O Er Se Er O O Er Se Er O O Er Se Er O O Er Se Er O O Er Se Er O Se Se Mg Mg Se Se Se Se Mg Mg Se Se Se Se Mg Mg Se Se Se Se Mg Mg Se Se Se Se Mg Mg Se Se Se Se Mg Mg Se Se Se Se Mg Mg Se Se Se Se Mg Mg Se Se Se Se Mg Mg Se Se Se Se Mg Mg Se Se Se Se Mg Mg Se Se Se Se Mg Mg Se Se Se Se Mg Mg Se Se Se Se Mg Mg Se Se Se Se Mg Mg Se Se Se Se Mg Mg Se Se Se Se Mg Mg Se Se Se Se Mg Mg Se Se", "substrate_atoms": 150, "positions_from_the_learned_potential_A": [[-15.07, 2.17, 7.42], [-13.19, 1.09, 8.0], [-15.07, 0.0, 10.01], [-15.07, 2.17, 12.01], [-13.19, 1.09, 12.6], [-15.07, 2.17, 14.28], [-13.19, 1.09, 14.84], [-15.07, -0.0, 16.8], [-15.07, 2.17, 18.76], [-13.19, 1.09, 19.31], [-15.07, 2.17, 21.0], [-13.2, 1.09, 21.6], [-15.07, 0.03, 23.63], [-15.07, 2.22, 25.72], [-13.15, 1.11, 26.18], [-16.95, 5.44, 7.42], [-15.07, 4.35, 8.0], [-16.95, 3.26, 10.01], [-16.96, 5.44, 12.01], [-15.07, 4.35, 12.6], [-16.95, 5.44, 14.28], [-15.07, 4.35, 14.84], [-16.95, 3.26, 16.8], [-16.95, 5.44, 18.76], [-15.07, 4.35, 19.31], [-16.95, 5.44, 21.0], [-15.07, 4.36, 21.61], [-16.94, 3.28, 23.62], [-16.99, 5.47, 25.68], [-15.05, 4.47, 26.14], [-11.3, 2.17, 7.42], [-9.42, 1.09, 8.0], [-11.3, 0.0, 10.01], [-11.31, 2.17, 12.01], [-9.42, 1.09, 12.6], [-11.3, 2.17, 14.28], [-9.42, 1.09, 14.84], [-11.3, -0.0, 16.8], [-11.3, 2.17, 18.76], [-9.42, 1.09, 19.31], [-11.3, 2.17, 21.0], [-9.41, 1.08, 21.59], [-11.31, 6.5, 23.56], [-11.28, 2.12, 25.52], [-9.43, 1.0, 26.14], [-13.18, 5.44, 7.42], [-11.3, 4.35, 8.0], [-13.19, 3.26, 10.01], [-13.19, 5.44, 12.01], [-11.3, 4.35, 12.6], [-13.19, 5.44, 14.28], [-11.3, 4.35, 14.84], [-13.19, 3.26, 16.8], [-13.19, 5.44, 18.76], [-11.3, 4.35, 19.31], [-13.19, 5.44, 21.0], [-11.31, 4.34, 21.59], [-13.2, 3.27, 23.6], [-13.15, 5.46, 25.64], [-11.22, 4.24, 26.06], [-7.53, 2.17, 7.42], [-5.65, 1.09, 8.0], [-7.53, 0.0, 10.01], [-7.54, 2.17, 12.01], [-5.65, 1.09, 12.6], [-7.53, 2.17, 14.28], [-5.65, 1.09, 14.84], [-7.53, -0.0, 16.8], [-7.53, 2.17, 18.76], [-5.65, 1.09, 19.31], [-7.53, 2.17, 21.0], [-5.65, 1.1, 21.6], [-7.51, 0.02, 23.59], [-7.56, 2.19, 25.66], [-5.66, 1.19, 26.26], [-9.42, 5.44, 7.42], [-7.54, 4.35, 8.0], [-9.42, 3.26, 10.01], [-9.42, 5.44, 12.01], [-7.53, 4.35, 12.6], [-9.42, 5.44, 14.28], [-7.53, 4.35, 14.84], [-9.42, 3.26, 16.8], [-9.42, 5.44, 18.76], [-7.53, 4.35, 19.31], [-9.42, 5.44, 21.0], [-7.53, 4.35, 21.6], [-9.4, 3.24, 23.56], [-9.4, 5.41, 25.5], [-7.52, 4.41, 26.13], [-3.77, 2.17, 7.42], [-1.88, 1.09, 8.0], [-3.77, 0.0, 10.01], [-3.77, 2.17, 12.01], [-1.88, 1.09, 12.6], [-3.77, 2.17, 14.28], [-1.88, 1.09, 14.84], [-3.77, -0.0, 16.8], [-3.77, 2.17, 18.76], [-1.88, 1.09, 19.31], [-3.77, 2.17, 21.0], [-1.89, 1.08, 21.59], [-3.8, 0.02, 23.58], [-3.75, 2.19, 25.62], [-1.9, 1.01, 26.12], [-5.65, 5.44, 7.42], [-3.77, 4.35, 8.0], [-5.65, 3.26, 10.01], [-5.65, 5.44, 12.01], [-3.77, 4.35, 12.6], [-5.65, 5.44, 14.28], [-3.77, 4.35, 14.84], [-5.65, 3.26, 16.8], [-5.65, 5.44, 18.76], [-3.77, 4.35, 19.31], [-5.65, 5.44, 21.0], [-3.78, 4.35, 21.6], [-5.66, 3.27, 23.61], [-5.64, 5.49, 25.68], [-3.77, 4.35, 26.09], [-18.84, 2.17, 7.42], [-16.95, 1.09, 8.0], [-0.0, 0.0, 10.01], [-0.0, 2.17, 12.01], [-16.95, 1.09, 12.6], [-0.0, 2.17, 14.28], [-16.95, 1.09, 14.84], [0.0, 0.0, 16.8], [-0.0, 2.17, 18.76], [-16.95, 1.09, 19.31], [-0.0, 2.17, 21.0], [-16.95, 1.09, 21.61], [-18.82, 0.0, 23.57], [-0.04, 2.16, 25.55], [-16.99, 1.14, 26.22], [-1.88, 5.44, 7.42], [-0.0, 4.35, 8.0], [-1.88, 3.26, 10.01], [-1.89, 5.44, 12.01], [-0.0, 4.35, 12.6], [-1.88, 5.44, 14.28], [-0.0, 4.35, 14.84], [-1.88, 3.26, 16.8], [-1.88, 5.44, 18.76], [-0.0, 4.35, 19.31], [-1.88, 5.44, 21.0], [-18.83, 4.35, 21.6], [-1.91, 3.23, 23.55], [-1.9, 5.41, 25.48], [-0.08, 4.31, 26.06], [-14.57, 6.46, 46.34], [-17.71, 1.78, 46.34], [-15.33, 2.36, 45.39], [-18.47, 5.88, 45.4], [-15.96, 5.05, 45.0], [-12.82, 3.19, 45.0], [-12.9, 6.48, 42.96], [-16.04, 1.77, 42.96], [-18.52, 2.53, 42.37], [-15.37, 5.72, 42.37], [-17.82, 5.05, 41.64], [-14.69, 3.2, 41.64], [-14.69, 6.46, 39.78], [-17.83, 1.79, 39.78], [-15.35, 2.49, 39.09], [-18.49, 5.76, 39.09], [-16.02, 5.06, 38.4], [-12.88, 3.2, 38.4], [-12.88, 6.46, 36.54], [-16.02, 1.79, 36.54], [-18.5, 2.49, 35.85], [-15.35, 5.76, 35.85], [-17.82, 5.05, 35.16], [-14.69, 3.2, 35.16], [-14.65, 6.46, 33.39], [-17.82, 1.78, 33.35], [-15.35, 2.46, 32.68], [-18.5, 5.79, 32.61], [-16.02, 5.03, 32.08], [-12.88, 3.23, 32.02], [-12.8, 6.5, 30.11], [-15.96, 1.71, 30.15], [-18.4, 2.55, 29.65], [-15.23, 5.66, 29.72], [-17.53, 4.98, 28.79], [-14.72, 3.12, 28.7], [-8.29, 6.46, 46.34], [-11.43, 1.78, 46.34], [-9.05, 2.36, 45.39], [-12.19, 5.88, 45.4], [-9.68, 5.05, 45.0], [-6.54, 3.19, 45.0], [-6.63, 6.48, 42.96], [-9.77, 1.77, 42.96], [-12.24, 2.53, 42.37], [-9.09, 5.72, 42.37], [-11.54, 5.05, 41.64], [-8.41, 3.2, 41.64], [-8.41, 6.46, 39.78], [-11.55, 1.79, 39.78], [-9.07, 2.49, 39.09], [-12.22, 5.76, 39.09], [-9.74, 5.06, 38.4], [-6.61, 3.2, 38.4], [-6.61, 6.46, 36.54], [-9.74, 1.79, 36.54], [-12.22, 2.49, 35.85], [-9.08, 5.76, 35.85], [-11.54, 5.05, 35.16], [-8.41, 3.2, 35.16], [-8.4, 6.46, 33.28], [-11.51, 1.81, 33.33], [-9.06, 2.47, 32.57], [-12.19, 5.79, 32.66], [-9.74, 5.03, 31.94], [-6.59, 3.2, 31.9], [-6.58, 6.44, 29.92], [-9.74, 1.81, 29.9], [-12.27, 2.63, 29.56], [-9.15, 5.7, 29.46], [-11.68, 5.15, 28.47], [-8.38, 3.22, 28.51], [-2.02, 6.46, 46.34], [-5.15, 1.78, 46.34], [-2.77, 2.36, 45.39], [-5.91, 5.88, 45.4], [-3.4, 5.05, 45.0], [-0.26, 3.19, 45.0], [-0.35, 6.48, 42.96], [-3.49, 1.77, 42.96], [-5.96, 2.53, 42.37], [-2.82, 5.72, 42.37], [-5.27, 5.05, 41.64], [-2.13, 3.2, 41.64], [-2.13, 6.46, 39.78], [-5.27, 1.79, 39.78], [-2.8, 2.49, 39.09], [-5.94, 5.76, 39.09], [-3.46, 5.06, 38.4], [-0.33, 3.2, 38.4], [-0.33, 6.46, 36.54], [-3.46, 1.79, 36.54], [-5.94, 2.49, 35.85], [-2.8, 5.76, 35.85], [-5.27, 5.05, 35.16], [-2.13, 3.2, 35.16], [-2.13, 6.47, 33.3], [-5.27, 1.78, 33.28], [-2.81, 2.47, 32.59], [-5.95, 5.77, 32.58], [-3.47, 5.03, 31.96], [-0.34, 3.21, 32.02], [-0.22, 6.44, 29.93], [-3.36, 1.81, 29.87], [-5.93, 2.54, 29.42], [-2.72, 5.66, 29.54], [-5.14, 5.06, 28.59], [-1.89, 3.22, 28.59]], "relaxed_positions_A": [[-15.07, 2.17, 7.42], [-13.19, 1.09, 8.0], [-15.07, 0.0, 10.01], [-15.07, 2.17, 12.01], [-13.19, 1.09, 12.6], [-15.07, 2.17, 14.28], [-13.19, 1.09, 14.84], [-15.07, 0.0, 16.8], [-15.07, 2.17, 18.76], [-13.19, 1.09, 19.31], [-15.07, 2.17, 21.0], [-13.19, 1.09, 21.55], [-15.07, 0.02, 23.56], [-15.07, 2.22, 25.57], [-13.16, 1.11, 26.06], [-16.95, 5.44, 7.42], [-15.07, 4.35, 8.0], [-16.95, 3.26, 10.01], [-16.96, 5.44, 12.01], [-15.07, 4.35, 12.6], [-16.95, 5.44, 14.28], [-15.07, 4.35, 14.84], [-16.95, 3.26, 16.8], [-16.95, 5.44, 18.76], [-15.07, 4.35, 19.31], [-16.95, 5.44, 21.0], [-15.07, 4.35, 21.56], [-16.94, 3.28, 23.54], [-16.99, 5.48, 25.55], [-15.05, 4.47, 26.05], [-11.3, 2.17, 7.42], [-9.42, 1.09, 8.0], [-11.3, 0.0, 10.01], [-11.31, 2.17, 12.01], [-9.42, 1.09, 12.6], [-11.3, 2.17, 14.28], [-9.42, 1.09, 14.84], [-11.3, 0.0, 16.8], [-11.3, 2.17, 18.76], [-9.42, 1.09, 19.31], [-11.3, 2.17, 21.0], [-9.41, 1.08, 21.54], [-11.31, 6.5, 23.49], [-11.28, 2.11, 25.4], [-9.43, 1.0, 26.02], [-13.18, 5.44, 7.42], [-11.3, 4.35, 8.0], [-13.19, 3.26, 10.01], [-13.19, 5.44, 12.01], [-11.3, 4.35, 12.6], [-13.19, 5.44, 14.28], [-11.3, 4.35, 14.84], [-13.19, 3.26, 16.8], [-13.19, 5.44, 18.76], [-11.3, 4.35, 19.31], [-13.19, 5.44, 21.0], [-11.31, 4.34, 21.55], [-13.19, 3.27, 23.53], [-13.16, 5.47, 25.5], [-11.22, 4.24, 25.98], [-7.53, 2.17, 7.42], [-5.65, 1.09, 8.0], [-7.53, 0.0, 10.01], [-7.54, 2.17, 12.01], [-5.65, 1.09, 12.6], [-7.53, 2.17, 14.28], [-5.65, 1.09, 14.84], [-7.53, 0.0, 16.8], [-7.53, 2.17, 18.76], [-5.65, 1.09, 19.31], [-7.53, 2.17, 21.0], [-5.65, 1.09, 21.55], [-7.51, 0.02, 23.52], [-7.56, 2.18, 25.53], [-5.66, 1.19, 26.14], [-9.42, 5.44, 7.42], [-7.54, 4.35, 8.0], [-9.42, 3.26, 10.01], [-9.42, 5.44, 12.01], [-7.53, 4.35, 12.6], [-9.42, 5.44, 14.28], [-7.53, 4.35, 14.84], [-9.42, 3.26, 16.8], [-9.42, 5.44, 18.76], [-7.53, 4.35, 19.31], [-9.42, 5.44, 21.0], [-7.53, 4.35, 21.55], [-9.4, 3.24, 23.49], [-9.39, 5.42, 25.38], [-7.52, 4.41, 26.02], [-3.77, 2.17, 7.42], [-1.88, 1.09, 8.0], [-3.77, 0.0, 10.01], [-3.77, 2.17, 12.01], [-1.88, 1.09, 12.6], [-3.77, 2.17, 14.28], [-1.88, 1.09, 14.84], [-3.77, 0.0, 16.8], [-3.77, 2.17, 18.76], [-1.88, 1.09, 19.31], [-3.77, 2.17, 21.0], [-1.89, 1.08, 21.55], [-3.8, 0.01, 23.51], [-3.76, 2.18, 25.48], [-1.9, 1.0, 26.0], [-5.65, 5.44, 7.42], [-3.77, 4.35, 8.0], [-5.65, 3.26, 10.01], [-5.65, 5.44, 12.01], [-3.77, 4.35, 12.6], [-5.65, 5.44, 14.28], [-3.77, 4.35, 14.84], [-5.65, 3.26, 16.8], [-5.65, 5.44, 18.76], [-3.77, 4.35, 19.31], [-5.65, 5.44, 21.0], [-3.77, 4.35, 21.55], [-5.66, 3.27, 23.54], [-5.64, 5.48, 25.54], [-3.77, 4.35, 25.99], [-18.84, 2.17, 7.42], [-16.95, 1.09, 8.0], [-0.0, 0.0, 10.01], [-0.0, 2.17, 12.01], [-16.95, 1.09, 12.6], [0.0, 2.17, 14.28], [-16.95, 1.09, 14.84], [0.0, 0.0, 16.8], [0.0, 2.17, 18.76], [-16.95, 1.09, 19.31], [0.0, 2.17, 21.0], [-16.95, 1.09, 21.56], [-18.82, -0.0, 23.5], [-0.04, 2.16, 25.43], [-16.99, 1.14, 26.09], [-1.88, 5.44, 7.42], [-0.0, 4.35, 8.0], [-1.88, 3.26, 10.01], [-1.89, 5.44, 12.01], [0.0, 4.35, 12.6], [-1.88, 5.44, 14.28], [0.0, 4.35, 14.84], [-1.88, 3.26, 16.8], [-1.88, 5.44, 18.76], [0.0, 4.35, 19.31], [-1.88, 5.44, 21.0], [-18.83, 4.35, 21.55], [-1.9, 3.24, 23.48], [-1.9, 5.41, 25.37], [-0.07, 4.31, 25.96], [-14.57, 6.46, 46.24], [-17.71, 1.78, 46.24], [-15.33, 2.36, 45.29], [-18.47, 5.88, 45.3], [-15.96, 5.05, 44.9], [-12.82, 3.19, 44.9], [-12.91, 6.48, 42.86], [-16.04, 1.76, 42.86], [-18.52, 2.53, 42.27], [-15.37, 5.72, 42.27], [-17.82, 5.05, 41.54], [-14.69, 3.19, 41.53], [-14.69, 6.45, 39.68], [-17.83, 1.79, 39.68], [-15.35, 2.49, 38.99], [-18.5, 5.75, 38.98], [-16.02, 5.05, 38.3], [-12.89, 3.19, 38.3], [-12.88, 6.46, 36.44], [-16.02, 1.79, 36.44], [-18.5, 2.49, 35.75], [-15.36, 5.76, 35.75], [-17.82, 5.05, 35.06], [-14.69, 3.19, 35.06], [-14.66, 6.45, 33.29], [-17.83, 1.78, 33.25], [-15.34, 2.45, 32.55], [-18.5, 5.79, 32.47], [-16.0, 5.03, 31.95], [-12.87, 3.23, 31.89], [-12.78, 6.49, 30.0], [-15.95, 1.71, 30.05], [-18.36, 2.57, 29.49], [-15.19, 5.64, 29.56], [-17.5, 5.01, 28.67], [-14.72, 3.1, 28.55], [-8.29, 6.46, 46.24], [-11.43, 1.78, 46.24], [-9.05, 2.36, 45.29], [-12.19, 5.88, 45.3], [-9.68, 5.05, 44.9], [-6.54, 3.19, 44.9], [-6.63, 6.48, 42.86], [-9.77, 1.76, 42.86], [-12.24, 2.53, 42.27], [-9.09, 5.72, 42.27], [-11.55, 5.05, 41.54], [-8.41, 3.19, 41.53], [-8.41, 6.45, 39.68], [-11.55, 1.79, 39.68], [-9.07, 2.49, 38.99], [-12.22, 5.75, 38.98], [-9.74, 5.05, 38.3], [-6.61, 3.19, 38.3], [-6.61, 6.46, 36.44], [-9.74, 1.79, 36.44], [-12.22, 2.49, 35.75], [-9.08, 5.76, 35.75], [-11.55, 5.05, 35.06], [-8.41, 3.19, 35.06], [-8.4, 6.44, 33.17], [-11.51, 1.81, 33.22], [-9.06, 2.46, 32.43], [-12.19, 5.79, 32.52], [-9.74, 5.03, 31.81], [-6.58, 3.19, 31.76], [-6.57, 6.43, 29.79], [-9.72, 1.82, 29.8], [-12.25, 2.62, 29.4], [-9.15, 5.69, 29.3], [-11.67, 5.14, 28.3], [-8.37, 3.21, 28.36], [-2.02, 6.46, 46.24], [-5.15, 1.78, 46.24], [-2.77, 2.36, 45.29], [-5.91, 5.88, 45.3], [-3.4, 5.05, 44.9], [-0.26, 3.19, 44.9], [-0.35, 6.48, 42.86], [-3.49, 1.76, 42.86], [-5.96, 2.53, 42.27], [-2.82, 5.72, 42.27], [-5.27, 5.05, 41.54], [-2.13, 3.19, 41.53], [-2.13, 6.45, 39.68], [-5.27, 1.79, 39.68], [-2.8, 2.49, 38.99], [-5.94, 5.75, 38.98], [-3.46, 5.05, 38.3], [-0.33, 3.19, 38.3], [-0.33, 6.46, 36.44], [-3.46, 1.79, 36.44], [-5.94, 2.49, 35.75], [-2.8, 5.76, 35.75], [-5.27, 5.05, 35.06], [-2.13, 3.19, 35.06], [-2.13, 6.45, 33.2], [-5.27, 1.79, 33.17], [-2.81, 2.45, 32.45], [-5.95, 5.77, 32.43], [-3.46, 5.04, 31.83], [-0.32, 3.2, 31.89], [-0.21, 6.44, 29.8], [-3.35, 1.81, 29.77], [-5.91, 2.53, 29.23], [-2.71, 5.65, 29.38], [-5.13, 5.07, 28.44], [-1.87, 3.21, 28.49]], "largest_force_eV_per_A": 0.057}, "run_times": ["structure search with the learned potential PET-MAD and D3 (258 atoms): 673 s on 16 vCPUs (AMD EPYC).", "r²SCAN+rVV10 potentials and edges of a bulk crystal in our DFT code, 2 runs (5 to 12 atoms): 4 to 12 s each on 16 vCPUs (AMD EPYC, Intel Xeon).", "HSE06 band edges of a bulk crystal in our DFT code (5 atoms): 28 s on 16 vCPUs (AMD EPYC).", "HSE06 band edges of a bulk crystal in our DFT code (12 atoms): 14 s on 16 vCPUs (AMD EPYC).", "r²SCAN+rVV10 relaxation of a slab in our DFT code, 4 runs (108 to 258 atoms): 262 to 4,243 s each on 16 vCPUs (AMD EPYC, Intel Xeon).", "r²SCAN+rVV10 single point of a slab in our DFT code, 3 runs (108 to 258 atoms): 165 to 1,020 s each on 16 vCPUs (Intel Xeon)."]}